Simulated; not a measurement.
{"formula": "TlSbBr6", "space_group": "C2/c", "property": "Bader charges", "method": {"name": "r²SCAN+rVV10, with Bader's analysis of the density", "program": "our DFT code", "known_error": "In our tests on over 100 crystals, our DFT code's and VASP's mean charges of an element differed by 0.01 e in the median, and by about 0.3 e at most, in perchlorates, where our DFT code's match a calculation with all the electrons."}, "notes": ["A Bader charge is not an oxidation state: in a salt it's usually smaller, and in an alloy it also counts how the atoms share the space.", "Our own script averages the atoms' charges, and gives any maximum of the density on a bond between two like atoms of a non-metal or metalloid to those atoms.", "The values leave out spin–orbit coupling.", "The remaining notes are on the crystal's structure and ground state.", "Without spin–orbit coupling, the gap in r²SCAN+rVV10 of a halide of Tl or Pb is typically about 10% too narrow."], "values": {"mean_charges_e": {"Tl": 0.72, "Sb": 1.82, "Br": -0.42}, "mean_basin_volumes_Å3": {"Tl": 29.8, "Sb": 15.1, "Br": 36.0}}, "structure": {"cell": {"a": 10.174, "b": 9.542, "c": 11.016, "beta": 91.1}, "sites": [["Tl", "4e", 0, 0.5306, 0.25], ["Sb", "4c", 0.25, 0.25, 0], ["Br", "8f", 0.0095, 0.191, 0.9454], ["Br", "8f", 0.195, 0.4851, 0.5025], ["Br", "8f", 0.1988, 0.2286, 0.2284]], "relaxed_in": "r²SCAN+rVV10", "starting_structure": "a guess, made by putting other elements into another crystal's structure, and relaxing or resizing it with learned potentials"}, "ground_state": {"method": "r²SCAN+rVV10", "program": "our DFT code", "energy_above_hull_meV_per_atom": 8, "magnetic_order": "none"}, "notes_on_the_results": {"notes": ["The basins leave out 3% of the cell, where the density is under 0.001 electrons per bohr³."]}, "run_times": {"this_property": ["Our DFT code, r²SCAN+rVV10 single point with Bader charges (16 atoms, 72 k-points): 20 s on 16 vCPUs (Intel Xeon)."]}}